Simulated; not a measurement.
{"material": "P-4m2 HgCdTe₂(112) [zincblende (110)] on F-43m BeSe(110)", "family": "junctions of semiconductors and insulators", "design": {"substrate": "BeSe", "film": "HgCdTe2", "fit": 1}, "method": "One abrupt interface between two stoichiometric slabs in vacuum, at 0 K, with the film strained to the substrate. Indices are on the axes of each space group's standard setting. Each crystal was relaxed beforehand in r²SCAN+rVV10 in VASP. The learned potential PET-MAD ranked its faces and endings, and with D3 chose the arrangement, and but for magnetic metals and some other magnets set the film's thinning and inner displacements and each slab's far face, which DFT holds as they are. r²SCAN+rVV10 in our DFT code (PAW, 480 eV, dipole correction) relaxed up to 6 Å on each side of the interface, and the same atoms of each slab alone, for up to three pairs of endings. The values are those of the pair with the highest work of separation less the cost of its two cuts, which is the potential's less what the bare slabs gain in DFT. Band edges are those of the unstrained bulk crystals in HSE06, plus any spin–orbit shift from r²SCAN in VASP, lined up by the atoms' potentials in each slab's middle, and followed to the interface along any field there.", "check_against_measurements": {"summary": "The valence offsets were compared with published measurements on 103 pairs, whatever face was measured, and the conduction offsets on 40, many of them derived from measured gaps. They were 0.91 and 0.93 eV off (root mean square). Half of the valence offsets were within 0.38 eV, but 19 missed by over 1 eV, and the worst by 3.9 eV. Sorted afterwards, those with a face that is said to be made neutral by a partly filled plane, or with a warning of a field, did no better than predicting no change, and those with a gap of over 6 eV were about 1.2 eV off. The work and the dipole are unchecked. About a fifth of the library was added after this comparison: most of its magnets, ordered alloys and semimetals, every crystal of over 24 atoms, and those with Pr, Nd or a noble gas.", "properties": {"valence offset": {"bar": "missed, with a mean error in a change of 0.92 eV, against a bar of 0.35 and 1.76 for predicting no change", "least_change_taken_as_resolved": "0.95 eV"}, "conduction offset": {"bar": "missed, with a mean error in a change of 0.70 eV, against a bar of 0.35 and 1.42 for predicting no change", "least_change_taken_as_resolved": "0.95 eV"}}}, "known_limit": "Our DFT code often warns that a k-mesh, which is shifted off Γ, lacks the crystal's symmetry. For 107 bulk crystals with that warning, the HSE06 gaps were within 0.1 eV of VASP's. Its effect on the slabs is untested.", "warnings": ["Spin–orbit coupling may close or invert HgCdTe₂'s gap, which these edges don't allow for, so they may be out by a few tenths of an eV.", "HgCdTe₂ is a small ordered cell, which stands for a crystal whose mixed atoms are usually disordered. Its gap and band edges may differ from a random one's by a few tenths of an eV.", "Nothing tests how far the two crystals would react in time, or whether this interface could be grown. Other faces, endings or oxygen contents can give very different values."], "substrate": {"formula": "BeSe", "space_group": "F-43m", "lattice_lengths_A": [5.156, 5.156, 5.156], "face": "(110)", "cells_in_the_ending": 1, "outer_planes_before_relaxing": "BeSe, BeSe at 1.8 Å", "on_the_relaxed_bare_face": "each element's outermost atom lies at a depth of 0.0 Å for Se and 0.5 Å for Be", "hse06_gap_eV": 3.34, "r2scan_rvv10_gap_without_spin_orbit_coupling_eV": 3.06, "spin_orbit_coupling_included": true, "bare_ionisation_energy_eV": 6.39, "bare_electron_affinity_eV": 3.05}, "film": {"formula": "HgCdTe2", "space_group": "P-4m2", "lattice_lengths_A": [4.609, 4.609, 6.555], "face": "(112)", "cells_in_the_ending": 1, "outer_planes_before_relaxing": "HgCdTe₂, HgCdTe₂ at 2.3 Å", "on_the_relaxed_bare_face": "each element's outermost atom lies at a depth of 0.0 Å for Te, 0.9 Å for Cd and 0.9 Å for Hg", "note": "The lattice lengths are the unstrained crystal's, and the bare levels the strained film's.", "hse06_gap_eV": 0.43, "r2scan_rvv10_gap_without_spin_orbit_coupling_eV": 0.29, "spin_orbit_coupling_included": true, "bare_ionisation_energy_eV": 5.11, "bare_electron_affinity_eV": 4.68}, "fit": "1 cell of HgCdTe₂(112) on 3 of BeSe(110), with [1-10] along [1-1-2], in 56.4 Å² and 100 atoms; the film is strained by −3.1% and −3.4% in the plane and +3.4% along its normal", "values": {"valence_offset_eV": 0.92, "conduction_offset_eV": -1.98, "work_of_separation_J_per_m2": 0.17, "shortest_distance_across_A": 2.59, "interface_dipole_eV": -0.36, "alignment": "straddling (type I), with the lower conduction edge in HgCdTe₂ and the higher valence edge in HgCdTe₂"}, "standard_errors": {}, "definitions": {"valence_offset_eV": "The film's valence edge less the substrate's.", "conduction_offset_eV": "The film's conduction edge less the substrate's.", "work_of_separation_J_per_m2": "The energy to part the interface into two relaxed slabs, with the film still strained.", "shortest_distance_across_A": "The shortest distance between an atom of the substrate and one of the film.", "interface_dipole_eV": "How far joining raises the film's levels against the substrate's, from where a common vacuum level puts them."}, "search": ["the learned potential PET-MAD, with D3's dispersion, relaxed 32 placings, and has a work of separation of 0.20 J/m² for this one", "BeSe ends, before relaxing and in one cell of its face, in BeSe, BeSe at 1.8 Å", "HgCdTe₂ ends, before relaxing and in one cell of its face, in HgCdTe₂, HgCdTe₂ at 2.3 Å", "HgCdTe₂'s indices are on its ordered cell's axes, and its (112) is the (110) face of its parent zincblende"], "other_endings": [], "bonding": "shortest distance across 2.59 Å (Te–Be, the film's atom first); contacts within 1.17 times their covalent radii and 0.7 Å of both atoms' shortest: Te–Be 1.8 per nm² at 2.59 Å, Cd–Se 1.8 per nm² at 2.91 Å", "structure": {"cell_A": [[3.645, 5.156, 0.0], [-7.291, 5.156, 0.0], [0.0, 0.0, 56.0]], "symbols": "Be Se Be Se Be Se Be Se Be Se Be Se Be Se Be Se Be Se Be Se Be Se Be Se Be Se Be Se Be Se Be Se Be Se Be Se Be Se Be Se Be Se Be Se Be Se Be Se Be Se Be Se Be Se Be Se Be Se Be Se Te Hg Cd Te Te Hg Cd Te Te Hg Cd Te Te Hg Cd Te Te Hg Cd Te Te Hg Cd Te Te Hg Cd Te Te Hg Cd Te Te Hg Cd Te Te Hg Cd Te", "substrate_atoms": 60, "positions_from_the_learned_potential_A": [[-1.82, 7.36, 8.07], [-3.64, 6.36, 7.52], [-3.64, 5.17, 9.4], [-5.47, 3.87, 9.46], [-1.82, 7.73, 11.29], [-3.64, 6.44, 11.27], [-3.65, 5.16, 13.09], [-5.47, 3.87, 13.09], [-1.82, 7.73, 14.91], [-3.65, 6.44, 14.91], [-3.65, 5.16, 16.74], [-5.47, 3.87, 16.74], [-1.82, 7.73, 18.56], [-3.65, 6.44, 18.56], [-3.65, 5.15, 20.35], [-5.47, 3.87, 20.34], [-1.82, 7.75, 22.15], [-3.66, 6.47, 22.16], [-3.7, 4.83, 23.53], [-1.82, 8.92, 23.97], [-5.47, 7.36, 8.07], [0.0, 1.21, 7.52], [0.0, 0.01, 9.4], [1.82, 3.87, 9.46], [-5.47, 7.73, 11.29], [0.0, 1.28, 11.27], [-7.29, 5.16, 13.09], [1.82, 3.87, 13.09], [1.82, 2.58, 14.91], [0.0, 1.29, 14.91], [0.0, 0.0, 16.74], [1.82, 3.87, 16.74], [-5.47, 7.73, 18.56], [0.0, 1.29, 18.56], [3.63, 5.16, 20.4], [1.82, 3.85, 20.39], [1.77, 2.58, 22.25], [-0.02, 1.25, 22.28], [-3.68, 10.08, 24.01], [1.77, 3.74, 24.13], [-1.82, 2.21, 8.07], [0.0, 6.36, 7.52], [0.0, 5.17, 9.4], [-1.82, 3.87, 9.46], [-1.82, 2.57, 11.29], [0.0, 6.44, 11.27], [0.0, 5.16, 13.09], [-1.82, 3.87, 13.09], [-1.82, 2.58, 14.91], [0.0, 6.44, 14.91], [0.0, 5.16, 16.74], [-1.82, 3.87, 16.74], [-1.82, 2.58, 18.56], [0.0, 6.44, 18.56], [0.02, 5.15, 20.35], [-1.81, 3.87, 20.39], [-1.77, 2.58, 22.23], [0.03, 6.49, 22.16], [0.07, 4.86, 23.55], [-1.79, 3.92, 24.08], [-3.79, 6.62, 48.48], [2.43, 3.87, 47.56], [-1.17, 6.41, 47.58], [-0.19, 3.97, 48.42], [-3.67, 2.93, 45.74], [-4.42, 5.67, 45.94], [-0.87, 2.99, 45.87], [0.02, 0.33, 45.72], [-0.03, 4.14, 43.41], [-0.92, 6.79, 43.42], [2.76, 4.22, 43.4], [-3.72, 6.72, 43.41], [-0.04, 0.28, 41.02], [-0.93, 2.94, 41.03], [-4.55, 5.52, 41.01], [-3.73, 2.86, 41.02], [-3.69, 6.73, 38.63], [2.71, 4.23, 38.64], [-0.91, 6.81, 38.62], [-0.09, 4.16, 38.63], [-3.7, 2.87, 36.24], [-4.59, 5.53, 36.25], [-0.92, 2.95, 36.23], [-0.1, 0.3, 36.24], [-0.07, 4.17, 33.85], [-0.96, 6.82, 33.86], [2.71, 4.25, 33.84], [-3.76, 6.75, 33.85], [-0.08, 0.31, 31.46], [-0.97, 2.96, 31.47], [-4.59, 5.55, 31.45], [-3.77, 2.89, 31.46], [-3.76, 6.97, 29.2], [2.72, 4.64, 28.73], [-0.99, 6.62, 29.28], [-0.03, 4.05, 29.02], [-0.33, 7.59, 26.8], [-4.45, 4.98, 27.5], [-1.27, 2.93, 26.73], [0.22, 0.62, 26.44]], "relaxed_positions_A": [[-1.82, 7.36, 8.07], [-3.64, 6.36, 7.52], [-3.64, 5.17, 9.4], [-5.47, 3.87, 9.46], [-1.82, 7.73, 11.29], [-3.64, 6.44, 11.27], [-3.65, 5.16, 13.09], [-5.47, 3.87, 13.09], [-1.82, 7.73, 14.91], [-3.65, 6.44, 14.91], [-3.65, 5.16, 16.74], [-5.47, 3.87, 16.74], [-1.82, 7.73, 18.56], [-3.65, 6.44, 18.56], [-3.65, 5.15, 20.35], [-5.47, 3.87, 20.34], [-1.83, 7.74, 22.16], [-3.66, 6.47, 22.16], [-3.68, 4.84, 23.56], [-1.83, 8.93, 23.97], [-5.47, 7.36, 8.07], [0.0, 1.21, 7.52], [0.0, 0.01, 9.4], [1.82, 3.87, 9.46], [-5.47, 7.73, 11.29], [0.0, 1.28, 11.27], [-7.29, 5.16, 13.09], [1.82, 3.87, 13.09], [1.82, 2.58, 14.91], [0.0, 1.29, 14.91], [0.0, 0.0, 16.74], [1.82, 3.87, 16.74], [-5.47, 7.73, 18.56], [0.0, 1.29, 18.56], [3.63, 5.16, 20.4], [1.82, 3.85, 20.39], [1.78, 2.58, 22.26], [-0.02, 1.25, 22.27], [-3.68, 10.1, 24.01], [1.78, 3.74, 24.14], [-1.82, 2.21, 8.07], [0.0, 6.36, 7.52], [0.0, 5.17, 9.4], [-1.82, 3.87, 9.46], [-1.82, 2.57, 11.29], [0.0, 6.44, 11.27], [0.0, 5.16, 13.09], [-1.82, 3.87, 13.09], [-1.82, 2.58, 14.91], [0.0, 6.44, 14.91], [0.0, 5.16, 16.74], [-1.82, 3.87, 16.74], [-1.82, 2.58, 18.56], [0.0, 6.44, 18.56], [0.02, 5.15, 20.35], [-1.81, 3.87, 20.4], [-1.77, 2.57, 22.24], [0.03, 6.48, 22.16], [0.07, 4.87, 23.58], [-1.79, 3.92, 24.1], [-3.8, 6.6, 48.48], [2.42, 3.85, 47.57], [-1.18, 6.39, 47.59], [-0.2, 3.95, 48.42], [-3.68, 2.91, 45.74], [-4.43, 5.65, 45.95], [-0.88, 2.97, 45.87], [0.01, 0.31, 45.73], [-0.04, 4.12, 43.42], [-0.93, 6.77, 43.43], [2.75, 4.2, 43.41], [-3.73, 6.7, 43.42], [-0.05, 0.26, 41.03], [-0.94, 2.92, 41.04], [-4.56, 5.5, 41.02], [-3.74, 2.84, 41.03], [-3.7, 6.71, 38.64], [2.7, 4.21, 38.65], [-0.92, 6.79, 38.63], [-0.1, 4.14, 38.64], [-3.71, 2.85, 36.25], [-4.6, 5.51, 36.26], [-0.93, 2.93, 36.24], [-0.11, 0.28, 36.25], [-0.08, 4.15, 33.86], [-0.97, 6.8, 33.87], [2.7, 4.23, 33.85], [-3.77, 6.73, 33.86], [-0.09, 0.29, 31.47], [-0.98, 2.94, 31.48], [-4.6, 5.53, 31.46], [-3.78, 2.87, 31.47], [-3.77, 6.96, 29.21], [2.74, 4.65, 28.72], [-1.01, 6.6, 29.29], [-0.01, 4.04, 29.05], [-0.32, 7.57, 26.81], [-4.48, 4.96, 27.51], [-1.28, 2.93, 26.79], [0.24, 0.64, 26.44]], "largest_force_eV_per_A": 0.02}, "run_times": ["structure search with the learned potential PET-MAD and D3 (100 atoms): 157 s on 16 vCPUs (AMD EPYC).", "r²SCAN+rVV10 potentials and edges of a bulk crystal in our DFT code, 2 runs (2 to 4 atoms): 4 to 5 s each on 16 vCPUs (AMD EPYC, Intel Xeon).", "HSE06 band edges of a bulk crystal in our DFT code, 2 runs (2 to 4 atoms): 8 to 9 s each on 16 vCPUs (AMD EPYC).", "r²SCAN+rVV10 relaxation of a slab in our DFT code, 3 runs (40 to 100 atoms): 62 to 180 s each on 16 vCPUs (AMD EPYC, Intel Xeon).", "r²SCAN+rVV10 single point of a slab in our DFT code, 3 runs (40 to 100 atoms): 34 to 168 s each on 16 vCPUs (AMD EPYC)."]}